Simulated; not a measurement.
{"formula": "La3Gd5O12", "space_group": "I2_12_12_1", "property": "refractive index and optical absorption", "method": {"name": "r²SCAN by independent particles, moved to HSE06's gap, without excitons, local fields, phonons or spin–orbit coupling", "program": "dft", "known_error": "We have no test on magnets, and in our tests on 54 other crystals with direct gaps over 1.2 eV, it missed the refractive index measured below the gap by 3% on average."}, "notes": ["In a magnet one shift for all transitions is crude, and those within an ion's own shell, which colour many such crystals, are missing. r²SCAN misplaces the f levels of La and Gd, so the transitions from or to them are unreliable.", "The remaining notes are on the crystal's structure and ground state.", "The gap in r²SCAN is typically 20 to 30% too narrow, by our tests.", "r²SCAN can choose the wrong magnetic order, or give one to a crystal that really has none."], "caution": "The crystal's structure or ground state is in some doubt; see the notes after the results.", "structure": {"cell": {"a": 11.013, "b": 11.004, "c": 11.021}, "sites": [["La", "4a", 0.0259, 0, 0.25], ["La", "8d", 0.2456, 0.248, 0.747], ["Gd", "4a", 0.5291, 0, 0.25], ["Gd", "4b", 0.25, 0.0315, 0], ["Gd", "4b", 0.25, 0.5278, 0], ["Gd", "4c", 0, 0.25, 0.4737], ["Gd", "4c", 0, 0.25, 0.9696], ["O", "8d", 0.1031, 0.355, 0.6204], ["O", "8d", 0.1104, 0.1524, 0.1169], ["O", "8d", 0.1187, 0.1044, 0.8536], ["O", "8d", 0.1246, 0.3897, 0.3583], ["O", "8d", 0.1464, 0.1199, 0.3989], ["O", "8d", 0.1462, 0.3803, 0.8935]], "relaxed_in": "r²SCAN", "starting_structure": "a guess, made by putting other elements into another crystal's structure, and relaxing or resizing it with learned potentials"}, "values": {"refractive_index_at_long_wavelengths": 1.95, "electronic_permittivity": 3.82, "refractive_index_at_589_nm": 1.99, "birefringence_at_long_wavelengths": 0.004, "birefringence_at_589_nm": 0.004, "abbe_number": 39, "onset_of_direct_absorption_at_1_per_μm_eV": 5.37, "onset_above_band_gap_eV": 0.22, "onset_of_direct_absorption_at_10_per_μm_eV": 5.84, "direct_absorption_at_589_nm_per_μm": 0, "efficiency_of_an_ideal_solar_cell_0.5_μm_thick_by_direct_absorption_percent": 0.0}, "ground_state": {"method": "r²SCAN", "program": "dft", "energy_above_hull_meV_per_atom": 14, "magnetic_order": "ferrimagnetic", "kind_of_order_is_decided_in_this_method": false}, "notes_on_the_results": {"notes": ["Every transition is moved up by 1.12 eV, which makes the least direct gap 5.22 eV, as in HSE06. The band gap in HSE06 is 5.15 eV, and without a phonon or the flip of a spin nothing is absorbed between the two.", "The transition across r²SCAN's least direct gap, at Γ, is weak: its Kane energy 2|p|²/m is 0.77 eV, as a mean over polarisations (0.00 along a, 1.3 along b and 1.0 along c). That is summed over the 2 transitions within about 0.03 eV of the lowest. The first transition at that point whose mean Kane energy is 1 eV or more lies 0.17 eV higher.", "The polarisations' onsets lie close together: their spread, from where one reaches 1 per μm to where all do, is 0.04 eV.", "Up to 12 eV, the mean ε₂, smoothed, has peaks of 4.8 at 7.6 eV and 5.1 at 10.7 eV.", "The onsets share the error of HSE06's gap. In our tests on crystals other than halides to which it gave 4 to 6 eV, HSE06 missed 14 measured band gaps by 0.4 eV on average, nearly always too narrow, and 28 edges of absorption by as much, either way.", "The remaining notes are on the crystal's structure and ground state.", "The magnetic order is undecided, since the lowest states are too close to rank with confidence.", "The gap depends on the order: in r²SCAN and on the same k-points, another state, with opposed spins and no net moment, has a gap that is 0.05 eV wider."]}, "run_times": {"this_property": ["HSE06 single point with band energies (40 atoms, 2×2×2 k-mesh, bands at 3 k-points, spin-polarised): 77 s on 32 vCPUs (AMD EPYC).", "r²SCAN single point with independent-particle optics, 2 runs (40 atoms, 72 k-points, spin-polarised): 5.8 min (1 k-point for the optics, 266 empty bands) and 71 min (327 empty bands) on 16 vCPUs (AMD EPYC).", "Together these used 21 vCPU-hours."]}}